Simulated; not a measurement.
{"series": "Wet etching by F⁻, with 3 further water molecules: Si–Si bonds of a centre with F in cages cut from silicon", "what_changes": "the site", "about": "These values are gathered from the members' own records, and the series may have further members that aren't given here. A pair of members is compared in the methods that have both. The methods disagree on it if two put it in opposite orders, each by more than any stated margin, and it's otherwise too close to tell if one is within that margin. Signs are counted likewise. A percentage is null where the mean size is within the margin. Agreement between methods doesn't show that they're right.", "quantities": [{"quantity": "the free-energy barrier at 25 °C, in kJ/mol, as the largest rise from the separate reactants, their complex or an intermediate", "methods_and_checks": ["Each cluster is a free molecule, whose name gives the bond that breaks after a dash, or as atoms 1 and 2 of its SMILES, and one step's rate isn't a film's etch rate. The functionals' values are def2-TZVPD single points by PySCF 2.15.1, in SMD water unless another continuum is named, on B3LYP-D4's structures, which a learned potential proposed, and with B3LYP-D4's vibrations. Any CCSD(T) is Psi4 1.11's DLPNO, with MP2's correction to the basis limit and ωB97M-V's solvation. The separate reactants are the cluster alone, and the etchant with its waters, each at 1 mol/L but for water, which is pure. Every method's barrier is along the path whose top is the lowest found by ωB97M-V, though it may start from a minimum beside that path, and every method's highest free energy is on that same path, which needn't be the lowest by the other methods. These calculations missed their check against measurements. ωB97M-V's barriers are 13 kJ/mol (17%) off on average for molecules in water, and order 49 of 53 clearly different pairs rightly, but its differences are about as far off as the measured ones are large. Against films' etch rates it's 27 kJ/mol (30%) off for Si, Ge and their compounds, and 44 (54%) too low for metals' oxides. It orders only 24 of 35 clear pairs of films rightly, and wrongly makes nitride faster than silica in dilute HF, and Ge slower than Si in H₂O₂."], "members": [{"member": "SiF–Si at a corner of a ten-atom cage cut from silicon and capped with H, as on a (111) face", "note": "Associative. Its record lists a doubt.", "ωB97M-V": 69.8, "PBE0-D3(BJ)": 86.9, "r²SCAN-D4": 78.5, "LC-ωPBE-D3(BJ)": 103.5, "ωB97M-V in C-PCM": 66.4}, {"member": "SiF₂–Si on an edge of a ten-atom cage cut from silicon and capped with H, as on a (100) face", "note": "Associative.", "ωB97M-V": 42.3, "PBE0-D3(BJ)": 51.7, "r²SCAN-D4": 44.6, "LC-ωPBE-D3(BJ)": 67.2, "ωB97M-V in C-PCM": 38.4}, {"member": "SiF–Si across the dimer of a nine-atom cage cut from Si(100) and capped with H", "note": "Associative.", "ωB97M-V": 40.2, "PBE0-D3(BJ)": 51.6, "r²SCAN-D4": 32.8, "LC-ωPBE-D3(BJ)": 60.7, "ωB97M-V in C-PCM": 31.2}, {"member": "SiF–Si under the dimer of a nine-atom cage cut from Si(100) and capped with H", "note": "Associative. Its record lists a doubt.", "ωB97M-V": 62.6, "PBE0-D3(BJ)": 78.4, "r²SCAN-D4": 65.0, "LC-ωPBE-D3(BJ)": 95.9, "ωB97M-V in C-PCM": 57.8}], "agreement": {"margin": 4.0, "all methods": {"on_each_member's_sign": {"agree": 4, "disagree": 0}, "on_each_pair's_order": {"agree": 5, "disagree": 0, "too_close_to_tell": 1}}, "PBE0-D3(BJ) against ωB97M-V": {"on_each_member's_sign": {"agree": 4, "disagree": 0}, "on_each_pair's_order": {"agree": 5, "disagree": 0, "too_close_to_tell": 1}, "mean_difference": 13.4, "mean_absolute_difference_as_percent_of_the_mean_size": 25.0, "mean_absolute_difference_in_changes_between_members_as_percent_of_their_mean_size": 25.2}, "r²SCAN-D4 against ωB97M-V": {"on_each_member's_sign": {"agree": 4, "disagree": 0}, "on_each_pair's_order": {"agree": 5, "disagree": 0, "too_close_to_tell": 1}, "mean_difference": 1.5, "mean_absolute_difference_as_percent_of_the_mean_size": 9.7, "mean_absolute_difference_in_changes_between_members_as_percent_of_their_mean_size": 44.4}, "LC-ωPBE-D3(BJ) against ωB97M-V": {"on_each_member's_sign": {"agree": 4, "disagree": 0}, "on_each_pair's_order": {"agree": 5, "disagree": 0, "too_close_to_tell": 1}, "mean_difference": 28.1, "mean_absolute_difference_as_percent_of_the_mean_size": 52.3, "mean_absolute_difference_in_changes_between_members_as_percent_of_their_mean_size": 44.0}, "ωB97M-V in C-PCM against ωB97M-V": {"on_each_member's_sign": {"agree": 4, "disagree": 0}, "on_each_pair's_order": {"agree": 5, "disagree": 0, "too_close_to_tell": 1}, "mean_difference": -5.27, "mean_absolute_difference_as_percent_of_the_mean_size": 9.8, "mean_absolute_difference_in_changes_between_members_as_percent_of_their_mean_size": 16.2}}}, {"quantity": "the path's highest free energy above the separate reactants at 25 °C, in kJ/mol", "methods_and_checks": ["Each cluster is a free molecule, whose name gives the bond that breaks after a dash, or as atoms 1 and 2 of its SMILES, and one step's rate isn't a film's etch rate. The functionals' values are def2-TZVPD single points by PySCF 2.15.1, in SMD water unless another continuum is named, on B3LYP-D4's structures, which a learned potential proposed, and with B3LYP-D4's vibrations. Any CCSD(T) is Psi4 1.11's DLPNO, with MP2's correction to the basis limit and ωB97M-V's solvation. The separate reactants are the cluster alone, and the etchant with its waters, each at 1 mol/L but for water, which is pure. Every method's barrier is along the path whose top is the lowest found by ωB97M-V, though it may start from a minimum beside that path, and every method's highest free energy is on that same path, which needn't be the lowest by the other methods. These calculations missed their check against measurements. ωB97M-V's barriers are 13 kJ/mol (17%) off on average for molecules in water, and order 49 of 53 clearly different pairs rightly, but its differences are about as far off as the measured ones are large. Against films' etch rates it's 27 kJ/mol (30%) off for Si, Ge and their compounds, and 44 (54%) too low for metals' oxides. It orders only 24 of 35 clear pairs of films rightly, and wrongly makes nitride faster than silica in dilute HF, and Ge slower than Si in H₂O₂."], "members": [{"member": "SiF–Si at a corner of a ten-atom cage cut from silicon and capped with H, as on a (111) face", "ωB97M-V": 69.8, "PBE0-D3(BJ)": 86.9, "r²SCAN-D4": 78.5, "LC-ωPBE-D3(BJ)": 103.5, "ωB97M-V in C-PCM": 66.4}, {"member": "SiF₂–Si on an edge of a ten-atom cage cut from silicon and capped with H, as on a (100) face", "ωB97M-V": 31.5, "PBE0-D3(BJ)": 51.7, "r²SCAN-D4": 38.9, "LC-ωPBE-D3(BJ)": 66.8, "ωB97M-V in C-PCM": 34.9}, {"member": "SiF–Si across the dimer of a nine-atom cage cut from Si(100) and capped with H", "ωB97M-V": 40.2, "PBE0-D3(BJ)": 51.6, "r²SCAN-D4": 32.8, "LC-ωPBE-D3(BJ)": 60.7, "ωB97M-V in C-PCM": 31.2}, {"member": "SiF–Si under the dimer of a nine-atom cage cut from Si(100) and capped with H", "ωB97M-V": 62.6, "PBE0-D3(BJ)": 78.4, "r²SCAN-D4": 65.0, "LC-ωPBE-D3(BJ)": 95.9, "ωB97M-V in C-PCM": 57.8}], "agreement": {"margin": 4.0, "all methods": {"on_each_member's_sign": {"agree": 4, "disagree": 0}, "on_each_pair's_order": {"agree": 5, "disagree": 1}}, "PBE0-D3(BJ) against ωB97M-V": {"on_each_member's_sign": {"agree": 4, "disagree": 0}, "on_each_pair's_order": {"agree": 5, "disagree": 0, "too_close_to_tell": 1}, "mean_difference": 16.1, "mean_absolute_difference_as_percent_of_the_mean_size": 31.6, "mean_absolute_difference_in_changes_between_members_as_percent_of_their_mean_size": 20.2}, "r²SCAN-D4 against ωB97M-V": {"on_each_member's_sign": {"agree": 4, "disagree": 0}, "on_each_pair's_order": {"agree": 5, "disagree": 1}, "mean_difference": 2.77, "mean_absolute_difference_as_percent_of_the_mean_size": 12.7, "mean_absolute_difference_in_changes_between_members_as_percent_of_their_mean_size": 38.8}, "LC-ωPBE-D3(BJ) against ωB97M-V": {"on_each_member's_sign": {"agree": 4, "disagree": 0}, "on_each_pair's_order": {"agree": 5, "disagree": 1}, "mean_difference": 30.7, "mean_absolute_difference_as_percent_of_the_mean_size": 60.2, "mean_absolute_difference_in_changes_between_members_as_percent_of_their_mean_size": 32.6}, "ωB97M-V in C-PCM against ωB97M-V": {"on_each_member's_sign": {"agree": 4, "disagree": 0}, "on_each_pair's_order": {"agree": 5, "disagree": 0, "too_close_to_tell": 1}, "mean_difference": -3.45, "mean_absolute_difference_as_percent_of_the_mean_size": 10.1, "mean_absolute_difference_in_changes_between_members_as_percent_of_their_mean_size": 28.1}}}]}